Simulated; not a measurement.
{"formula": "SrPtZn2", "space_group": "Pnma", "property": "plasma frequency and Fermi velocity", "method": {"name": "r²SCAN", "program": "The DFT code and BoltzTraP2 26.3.1", "known_error": "In our tests on 28 metals, its plasma frequencies missed the measured ones by 13% in the median and were mostly too high, most of all in the magnets Fe and FeSn, at 1.7 and 2.6 times the measured."}, "notes": ["BoltzTraP2 interpolated the bands from 768 irreducible k-points. The sums over the Fermi surface are at 300 K, without spin–orbit coupling. The plasma frequency is Drude's, unscreened. All electrons are taken to have one mean free path λ, which isn't calculated. Correlations that make electrons heavier are left out."], "caution": "The crystal's structure or ground state is in some doubt; see the notes after the results.", "structure": {"cell": {"a": 7.814, "b": 6.915, "c": 6.044}, "sites": [["Sr", "4c", 0.0395, 0.25, 0.1093], ["Pt", "4c", 0.3577, 0.25, 0.8402], ["Zn", "8d", 0.1487, 0.0604, 0.5827]], "relaxed_in": "r²SCAN", "starting_structure": "a guess, made by putting other elements into another crystal's structure, and relaxing or resizing it with learned potentials"}, "values": {"plasma_frequency_eV": 3.05, "rms_fermi_velocity_1e5_m_per_s": 4.57, "resistivity_times_mean_free_path_1e-16_ohm_m2": 25.5, "lowest_plasma_frequency_eV": 2.67, "highest_plasma_frequency_eV": 3.58, "resistivity_times_mean_free_path_along_best_axis_1e-16_ohm_m2": 18.8, "resistivity_times_mean_free_path_along_worst_axis_1e-16_ohm_m2": 33.0}, "ground_state": {"method": "r²SCAN", "program": "dft", "energy_above_hull_meV_per_atom": 0, "magnetic_order": "none"}, "notes_on_the_results": {"notes": ["The plasma frequency is 3.58 eV along b, 2.80 along a and 2.67 along c, with a root mean square of 3.05. On their own k-mesh, these sums have 0.35 states per eV and atom at the Fermi level.", "The resistivity times λ is 18.8 × 10⁻¹⁶ Ω m² along b, 29.4 along a and 33.0 along c, with a harmonic mean of 25.5.", "The remaining notes are on the crystal's structure and ground state.", "Learned potentials relaxed some other structures of this formula and put them higher, and DFT didn't calculate them, so one may still be lower."]}, "run_times": {"this_property": ["r²SCAN single point with band energies, 7 runs (16 atoms, 150 k-points): from 13 s (bands at 54 k-points) to 43 s (bands at 768 k-points) on 16 vCPUs, summing to 3.6 min.", "BoltzTraP2, band interpolation and Boltzmann transport, 4 runs (16 atoms, 7 bands): from 3 s (54 irreducible k-points) to 6 s (768 irreducible k-points) on 4 vCPUs (AMD EPYC), summing to 16 s.", "Together these used 58 vCPU-minutes."]}}